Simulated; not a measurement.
{"series": "Mg at the grain boundaries of Ir (fcc)", "what_changes": "the boundary", "about": "These values are gathered from the members' own records, and the series may have further members that aren't given here. A pair of members is compared in the methods that have both. The methods disagree on it if two put it in opposite orders, each by more than any stated margin, and it's otherwise too close to tell if one is within that margin. Signs are counted likewise. A percentage is null where the mean size is within the margin. Agreement between methods doesn't show that they're right.", "quantities": [{"quantity": "segregation energy, in eV: the guest's lowest form at the boundary less its lowest in the bulk, so negative where it's bound", "methods_and_checks": ["r²SCAN relaxations, from a learned potential's search, with the other methods as single points on those structures, scaled to their own lattices. They're at 0 K, with one guest in a small periodic cell. In our tests on 14 cases in metals, twice the area moved the lowest segregation energy by 0.04 eV on average (6% of the mean size, and at most 0.20 eV), and the change in the work of separation by 0.05 eV on average (5% of the mean size, and at most 0.39 eV). Harder searches on other potentials found a form over 0.05 eV lower, in the bulk or at the boundary, in none of 40 random cases, and on the faces in 1 of 40. This sort missed its lab check, of segregation energies in metals. Differences between guests' enthalpies in one metal were off by 0.43 eV, or 139% of their measured size. The median of three of our higher-energy boundaries stood for a polycrystal. Ours is the lowest site's energy at 0 K, while a measurement is made hot, and averages over many sites."], "members": [{"member": "Σ3 (111)[1-10] symmetric tilt boundary", "r²SCAN": -0.19, "PBEsol": -0.2, "RPBE": -0.18}, {"member": "Σ11 (113)[1-10] symmetric tilt boundary", "r²SCAN": -0.21, "PBEsol": -0.25, "RPBE": -0.24}, {"member": "Σ3 (112)[1-10] symmetric tilt boundary", "r²SCAN": -0.15, "PBEsol": -0.12, "RPBE": -0.13}, {"member": "Σ9 (221)[1-10] symmetric tilt boundary", "r²SCAN": -0.24, "PBEsol": -0.2, "RPBE": -0.21}, {"member": "Σ5 (001) twist boundary", "r²SCAN": -0.5, "PBEsol": -0.55, "RPBE": -0.53}, {"member": "Σ7 (321)[-111] symmetric tilt boundary", "r²SCAN": -0.17, "PBEsol": -0.19, "RPBE": -0.2}, {"member": "Σ9 (114)[1-10] symmetric tilt boundary", "r²SCAN": -0.73, "PBEsol": -0.79, "RPBE": -0.75}, {"member": "Σ5 (210)[001] symmetric tilt boundary", "r²SCAN": -0.52, "PBEsol": -0.59, "RPBE": -0.59}, {"member": "Σ5 (310)[001] symmetric tilt boundary", "r²SCAN": -0.62, "PBEsol": -0.71, "RPBE": -0.67}], "agreement": {"margin": 0.05, "all methods": {"on_each_member's_sign": {"agree": 9, "disagree": 0}, "on_each_pair's_order": {"agree": 27, "disagree": 0, "too_close_to_tell": 9}}, "PBEsol against r²SCAN": {"on_each_member's_sign": {"agree": 9, "disagree": 0}, "on_each_pair's_order": {"agree": 27, "disagree": 0, "too_close_to_tell": 9}, "mean_difference": -0.03, "mean_absolute_difference_as_percent_of_the_mean_size": 12.3, "mean_absolute_difference_in_changes_between_members_as_percent_of_their_mean_size": 20.6}, "RPBE against r²SCAN": {"on_each_member's_sign": {"agree": 9, "disagree": 0}, "on_each_pair's_order": {"agree": 27, "disagree": 0, "too_close_to_tell": 9}, "mean_difference": -0.0189, "mean_absolute_difference_as_percent_of_the_mean_size": 8.7, "mean_absolute_difference_in_changes_between_members_as_percent_of_their_mean_size": 15.2}}}, {"quantity": "change in the ideal work of separation, in eV for each guest, when the boundary is parted into two free faces, with the guest in its lowest form on or just under either face", "methods_and_checks": ["r²SCAN relaxations, from a learned potential's search, with the other methods as single points on those structures, scaled to their own lattices. They're at 0 K, with one guest in a small periodic cell. In our tests on 14 cases in metals, twice the area moved the lowest segregation energy by 0.04 eV on average (6% of the mean size, and at most 0.20 eV), and the change in the work of separation by 0.05 eV on average (5% of the mean size, and at most 0.39 eV). Harder searches on other potentials found a form over 0.05 eV lower, in the bulk or at the boundary, in none of 40 random cases, and on the faces in 1 of 40. This sort passed its lab check, of the sign of a guest's effect on cohesion in metals. Most of those measurements are loose, and the size of the change is unchecked."], "members": [{"member": "Σ3 (111)[1-10] symmetric tilt boundary", "r²SCAN": -0.52, "PBEsol": -0.64, "RPBE": -0.47}, {"member": "Σ11 (113)[1-10] symmetric tilt boundary", "r²SCAN": -1.13, "PBEsol": -1.35, "RPBE": -0.94}, {"member": "Σ3 (112)[1-10] symmetric tilt boundary", "r²SCAN": -1.17, "PBEsol": -1.45, "RPBE": -1.02}, {"member": "Σ9 (221)[1-10] symmetric tilt boundary", "r²SCAN": -1.02, "PBEsol": -1.26, "RPBE": -0.9}, {"member": "Σ5 (001) twist boundary", "r²SCAN": -0.64, "PBEsol": -0.79, "RPBE": -0.43}, {"member": "Σ7 (321)[-111] symmetric tilt boundary", "r²SCAN": -1.45, "PBEsol": -1.72, "RPBE": -1.25}, {"member": "Σ9 (114)[1-10] symmetric tilt boundary", "note": "The parted cell's thin grains or its second boundary changed as it relaxed. ", "r²SCAN": -0.7, "PBEsol": -0.9, "RPBE": -0.5}, {"member": "Σ5 (210)[001] symmetric tilt boundary", "note": "So its faces are metastable, and the value of a guest that disturbs them is unsure by up to about 0.5 eV.", "r²SCAN": -1.18, "PBEsol": -1.38, "RPBE": -0.94}, {"member": "Σ5 (310)[001] symmetric tilt boundary", "r²SCAN": -0.94, "PBEsol": -1.12, "RPBE": -0.73}], "agreement": {"margin": 0.05, "all methods": {"on_each_member's_sign": {"agree": 9, "disagree": 0}, "on_each_pair's_order": {"agree": 29, "disagree": 0, "too_close_to_tell": 7}}, "PBEsol against r²SCAN": {"on_each_member's_sign": {"agree": 9, "disagree": 0}, "on_each_pair's_order": {"agree": 33, "disagree": 0, "too_close_to_tell": 3}, "mean_difference": -0.207, "mean_absolute_difference_as_percent_of_the_mean_size": 21.3, "mean_absolute_difference_in_changes_between_members_as_percent_of_their_mean_size": 17.6}, "RPBE against r²SCAN": {"on_each_member's_sign": {"agree": 9, "disagree": 0}, "on_each_pair's_order": {"agree": 29, "disagree": 0, "too_close_to_tell": 7}, "mean_difference": 0.174, "mean_absolute_difference_as_percent_of_the_mean_size": 17.9, "mean_absolute_difference_in_changes_between_members_as_percent_of_their_mean_size": 17.9}}}]}